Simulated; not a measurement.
{"formula": "LaMg4Zn", "space_group": "P-62m", "property": "Bader charges", "method": {"name": "r²SCAN, with Bader's analysis of the density", "program": "our DFT code", "known_error": "In our tests on over 100 crystals, our DFT code's and VASP's mean charges of an element differed by 0.01 e in the median, and by about 0.3 e at most, in perchlorates, where our DFT code's match a calculation with all the electrons."}, "notes": ["Sites are numbered by element in the order of the structure's list, and are given only where an element's atoms differ by 0.05 e or more.", "A Bader charge is not an oxidation state: in a salt it's usually smaller, and in an alloy it also counts how the atoms share the space.", "Our own script averages the atoms' charges, and gives any maximum of the density on a bond between two like atoms of a non-metal or metalloid to those atoms.", "Electrons between the atoms, as in an electride, count as an atom's unless the density has a maximum there."], "caution": "The crystal's structure or ground state is in some doubt; see the notes after the results.", "structure": {"cell": {"a": 10.342, "c": 4.647}, "sites": [["La", "3f", 0.4026, 0, 0], ["Mg", "3f", 0.7405, 0, 0], ["Mg", "3g", 0.1674, 0, 0.5], ["Mg", "6k", 0.1819, 0.7033, 0.5], ["Zn", "1a", 0, 0, 0], ["Zn", "2c", "1/3", "2/3", 0]], "relaxed_in": "r²SCAN", "starting_structure": "a guess, made by putting other elements into another crystal's structure, and relaxing or resizing it with learned potentials"}, "values": {"mean_charges_e": {"La": 0.98, "Mg": 0.46, "Zn": -2.81}, "charges_of_unlike_sites_e": {"Mg1": 0.48, "Mg2": 0.27, "Mg3": 0.54, "Zn1": -3.65, "Zn2": -2.38}, "mean_basin_volumes_Å3": {"La": 28.8, "Mg": 18.1, "Zn": 42.3}}, "ground_state": {"method": "r²SCAN", "program": "our DFT code", "energy_above_hull_meV_per_atom": 2, "magnetic_order": "none"}, "notes_on_the_results": {"notes": ["The remaining notes are on the crystal's structure and ground state.", "Learned potentials relaxed some other structures of this formula and put them higher, and DFT didn't calculate them, so one may still be lower."]}, "run_times": {"this_property": ["Our DFT code, r²SCAN single point with Bader charges (18 atoms, 275 k-points): 23 s on 16 vCPUs (AMD EPYC)."]}}